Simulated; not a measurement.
{"film": "amorphous In–Ga–Zn oxide (In:Ga:Zn = 3:1:1)", "defect": "an oxygen vacancy", "series": "Oxygen vacancies in amorphous In–Ga–Zn oxide (In:Ga:Zn = 3:1:1), from site to site", "method": "Plane-wave PAW DFT in our DFT code, at the one k-point (¼, ¼, ¼) and at the film's own fixed lattice. r²SCAN found the structures, with the middle of a smooth cutoff at 330 eV in the searches and then at 540 eV. HSE06, DD-PBE0 and HISS are single points at those structures, at 510 eV. DD-PBE0 has 1/ε∞ = 0.26 of exact exchange, by the film's calculated ε∞, and HISS is a double range-separated hybrid. An even number of electrons was relaxed without spin, and then tested for a lower magnetic state in r²SCAN, but in the hybrids only at saddles with a narrow gap. \"HSE06, relaxed\" is no single point, but has each structure converged again in HSE06. At each charge DFT relaxed starting structures about the site, and for a full shell that stayed there a learned potential proposed more. The lowest form at the site was taken, which needn't be the lowest in the cell. Where hops were searched, it then settled, step by step, into any lower minimum that it reaches with its electrons kept, either over less than 0.2 eV or, if that minimum is no hop away, by a way no higher than its lowest hop. Values are for the settled form unless they say otherwise. A vacancy lies at that O site of the perfect film which is left over when all O are matched to those by the least movement, so it can move while trapped electrons stay on some of the same metals. An ionised one often settles at another site, and its main level then includes that move. Annealing, which wasn't done, would let an ionised one find lower sites and the glass close up further about it, and so raise its levels. A hop moves an O or H by over 1.5 Å to another site, or changes what an H is bonded to. It keeps any trapped electrons at every minimum and saddle on its way, and in r²SCAN has a barrier back of at least 0.15 eV. Its barrier is r²SCAN's highest saddle over the start, with no zero-point energy or correction for images. Where it has several, those within 0.1 eV of that one were tested too, and some lower ones, as where its prefactor is large. Its rate adds the waiting time over any of them that lengthens the wait by a quarter or more in some method. An untested one may still be the slowest. A rate is along that one way, and counts no time in any minimum but the start. A hop's end may fall further. A single hop may be undone, so these aren't the activation energies of diffusion. Climbing-image nudged elastic bands (NEBs) ran towards the likeliest neighbouring minima. A saddle was sought at each hump, and any that converged was relaxed down both sides, until saddles, or NEBs with no hump, joined the two ends, or a few rounds had run. The lowest hops found are given, with each sort of end in turn. Rates are from harmonic transition-state theory with quantum modes and no thermal expansion, times Skodje and Truhlar's tunnelling factor for a parabolic barrier. A prefactor is one saddle's rate divided by exp(−barrier/kT), so it includes the zero-point energy, which the barrier leaves out. Every method's rate has r²SCAN's prefactor, in which any other mode within 15 cm⁻¹ of zero counts as 15. The modes are the whole cell's, at the lower cutoff. Structures and charges are r²SCAN's. In, Ga and Zn count as bonded to O within 2.65, 2.35 and 2.5 Å, and to H within 2.45, 2.2 and 2.25. A bond to O is broken or made if it passes that by 0.15 Å on both sides. Coordinates are in Å from the O, the vacant site, the H or the middle of two H.", "film's_making": "The film is modelled by 8 cubic, periodic and stoichiometric cells of 168 atoms, with no surface and no hydrogen of their own. A learned potential cooled each from a melt, at 10 K/ps from 1,900 to 700 K, at no pressure. r²SCAN relaxed the cells to zero pressure, though a cube keeps a shear stress of about 1 GPa, and aged them: it put a vacancy (neutral, and +2) or a proton at each O, or a hydride beside each metal atom, relaxed, undid that and relaxed again, and kept any form that was over 0.04 eV lower with no O–O or metal–metal bond. A wider search can still find lower ones. A sputtered or ALD film isn't made so, and its structure may differ.", "known_errors": "At 34 sites r²SCAN's search was repeated with twice the effort and another seed. Of their 50 lowest barriers, 37 stayed within 0.05 eV. The rest moved by a median of 24%, and three several-fold, mostly as the defect began in another form. At the full cutoff and with opposite finite differences, 12 hops' r²SCAN prefactors moved by 0.08 of a decade (root mean square; 20%), but the harmonic approximation itself wasn't tested. Converged again in cells eight times as large, in r²SCAN at the lower cutoff, 61 barriers moved by 0.10 eV (root mean square; 12% of their mean), and most where the defect rearranges the film widely. Nine more had saddles whose filled level lay over r²SCAN's conduction edge or within 0.3 eV of it, and at least four of those ionised. Even with their electrons kept at the defect, the nine fell by 25% on average (17% in HSE06 at those structures), and two by over 75%. At the same structures, 31 r²SCAN barriers differed in VASP by 0.05 eV (root mean square; 6%). Against the RPA at the same structures, 36 barriers of defects with H were on average 12% lower in r²SCAN, and 7 to 8% in HSE06 and DD-PBE0, while HISS's scattered by 12%. For 24 of bare vacancies, the root mean square difference was 5% in HSE06 and DD-PBE0, 10% in r²SCAN and 14% in HISS. ", "lab_check": "We found no measured barrier or rate that is known to be this defect's, so these values are unchecked. Models of films' anneals and transistors' drift that were built on like calculations have missed their tests against measurements.", "cell": {"atoms": "In42 Ga14 Zn14 O98", "side_Å": 12.97, "film's_density_g/cm³": 6.27}, "site": "cell 8, site 108 (In2Zn2), an O that was chosen at random, apart from its cell's others", "charges": [{"charge": "+2", "start": {"vacant_O_site_in_the_perfect_film": {"its_metals_(and_how_many_O_each_has)": "Zn at 1.91 Å (4 O), Zn at 2.09 Å (4 O), In at 2.09 Å (5 O), In at 2.20 Å (5 O)", "Bader_charge_e": -1.27, "electron's_potential_energy_over_the_mean_at_O_eV": -0.2}}, "search": "13 relaxations at neighbouring places, 18 NEBs and 21 saddles", "hops": [{"hop": "the vacancy moves", "saddles_on_the_way": 2, "at_the_highest": "a rearrangement on the way", "film's_change": {"furthest_move": "O by 3.50 Å", "move_over_0.5_Å": "9 O, 3 Zn and 2 In", "bonds_broken": "5 In–O, 2 Ga–O and 6 Zn–O", "bonds_made": "6 In–O, 2 Ga–O and 5 Zn–O"}, "saddle": {"its_unstable_mode_moves_most": "O", "moving_O's_metals": "Ga at 1.92 Å (5 O), In at 2.10 Å (5 O), In at 2.43 Å (6 O)", "atoms_within_3.5_Å_of_the_moving_O_xyz": "O 0.00 0.00 0.00; Ga -0.96 1.05 1.30; In -1.77 -0.81 -0.78; In 0.07 1.92 -1.49; O -2.04 1.35 -0.45; O 1.80 1.87 -0.15; Ga 1.38 -1.15 1.91; O 0.58 0.67 2.51; O -0.22 -2.07 1.93; Ga 2.81 0.30 -0.50; O 0.00 0.36 -2.89; Ga 0.81 -1.27 -2.55; O 2.32 -1.21 -1.48; O -0.64 -2.29 -1.99; O -2.44 0.09 2.09; O 2.96 -0.21 1.28", "imaginary_wavenumber_cm⁻¹": 54}, "end": {"metals_about_the_emptied_site": "InGa2"}, "end_over_the_start_eV": {"r²SCAN": -1.41, "HSE06": -1.48, "DD-PBE0": -1.49, "HISS": -1.62, "HSE06, relaxed": -1.46}, "barrier_eV": {"r²SCAN": 0.85, "HSE06": 1.01, "DD-PBE0": 1.03, "HISS": 1.2, "HSE06, relaxed": 1.02}, "barrier's_range_across_methods": {"eV": 0.35, "percent_of_their_mean": 34}, "zero-point_change_eV": -0.06, "other_saddles_that_slow_it": [{"over_r²SCAN's_highest_eV": {"r²SCAN": -0.01, "HSE06": -0.03, "DD-PBE0": -0.03, "HISS": -0.09}, "imaginary_wavenumber_cm⁻¹": 142, "zero-point_change_eV": -0.04, "prefactor_THz": {"100 °C": 81.0, "250 °C": 74.0, "400 °C": 71.0}}], "rates": {"100 °C": {"prefactor_THz": 120.0, "log10_of_the_rate_per_second": {"r²SCAN": 2.3, "HSE06": 0.2, "DD-PBE0": 0.0, "HISS": -2.1, "HSE06, relaxed": 0.1}, "range_in_decades": 4.4}, "250 °C": {"prefactor_THz": 100.0, "log10_of_the_rate_per_second": {"r²SCAN": 5.5, "HSE06": 4.0, "DD-PBE0": 3.9, "HISS": 2.4, "HSE06, relaxed": 4.0}, "range_in_decades": 3.1}, "400 °C": {"prefactor_THz": 94.0, "log10_of_the_rate_per_second": {"r²SCAN": 7.3, "HSE06": 6.1, "DD-PBE0": 6.0, "HISS": 4.9, "HSE06, relaxed": 6.1}, "range_in_decades": 2.4}}, "notes": ["Its rates count the other saddle given too, while the barrier and the prefactor beside them are those of r²SCAN's highest alone. A height over it is from single points at both saddles, as the search left them, with spin tested only at a narrow gap. Relaxed HSE06 takes HSE06's."]}, {"hop": "the vacancy moves", "saddles_on_the_way": 2, "film's_change": {"furthest_move": "O by 3.06 Å", "move_over_0.5_Å": "4 O, 2 Zn and 1 In", "bonds_broken": "6 In–O and 3 Zn–O", "bonds_made": "5 In–O and 4 Zn–O"}, "saddle": {"its_unstable_mode_moves_most": "O", "moving_O's_metals": "In at 2.06 Å (4 O), In at 2.21 Å (5 O), In at 2.46 Å (5 O), In at 2.56 Å (5 O)", "atoms_within_3.5_Å_of_the_moving_O_xyz": "O 0.00 0.00 0.00; In -1.75 0.12 -1.08; In 1.23 -1.72 -0.63; In 0.30 2.44 0.12; In -1.27 0.54 2.15; O -1.96 1.77 0.22; O 2.30 1.78 0.13; O 2.07 -0.45 -2.12; O 1.20 -2.49 1.26; O 1.41 0.10 2.78; O -2.85 -1.27 -0.07; Zn 2.87 0.57 1.61", "imaginary_wavenumber_cm⁻¹": 43}, "end": {"metals_about_the_emptied_site": "In3"}, "end_over_the_start_eV": {"r²SCAN": -0.2, "HSE06": -0.2, "DD-PBE0": -0.2, "HISS": -0.18, "HSE06, relaxed": -0.19}, "barrier_eV": {"r²SCAN": 1.04, "HSE06": 1.25, "DD-PBE0": 1.27, "HISS": 1.53, "HSE06, relaxed": 1.27}, "barrier's_range_across_methods": {"eV": 0.48, "percent_of_their_mean": 38}, "zero-point_change_eV": -0.07, "other_saddles_that_slow_it": [{"over_r²SCAN's_highest_eV": {"r²SCAN": -0.19, "HSE06": -0.28, "DD-PBE0": -0.29, "HISS": -0.44}, "imaginary_wavenumber_cm⁻¹": 21, "zero-point_change_eV": -0.02, "prefactor_THz": {"100 °C": 3.9, "250 °C": 3.6, "400 °C": 3.5}}], "rates": {"100 °C": {"prefactor_THz": 130.0, "log10_of_the_rate_per_second": {"r²SCAN": 0.0, "HSE06": -2.8, "DD-PBE0": -3.1, "HISS": -6.5, "HSE06, relaxed": -3.0}, "range_in_decades": 6.5}, "250 °C": {"prefactor_THz": 96.0, "log10_of_the_rate_per_second": {"r²SCAN": 3.8, "HSE06": 1.9, "DD-PBE0": 1.7, "HISS": -0.7, "HSE06, relaxed": 1.8}, "range_in_decades": 4.5}, "400 °C": {"prefactor_THz": 85.0, "log10_of_the_rate_per_second": {"r²SCAN": 5.8, "HSE06": 4.5, "DD-PBE0": 4.3, "HISS": 2.5, "HSE06, relaxed": 4.4}, "range_in_decades": 3.4}}, "notes": ["Its rates count the other saddle given too, while the barrier and the prefactor beside them are those of r²SCAN's highest alone. A height over it is from single points at both saddles, as the search left them, with spin tested only at a narrow gap. Relaxed HSE06 takes HSE06's."]}, {"hop": "the vacancy moves", "saddles_on_the_way": 1, "film's_change": {"furthest_move": "O by 2.62 Å", "move_over_0.5_Å": "5 O, 2 Zn and 2 In", "bonds_broken": "3 In–O and 3 Zn–O", "bonds_made": "6 In–O and 3 Zn–O"}, "saddle": {"its_unstable_mode_moves_most": "O", "moving_O's_metals": "Zn at 1.77 Å (3 O), Zn at 1.96 Å (4 O), In at 2.24 Å (6 O)", "atoms_within_3.5_Å_of_the_moving_O_xyz": "O 0.00 0.00 0.00; Zn 0.70 0.27 1.61; Zn -1.81 -0.73 -0.15; In -0.01 0.13 -2.23; O -0.79 -1.76 -1.64; O -2.23 0.83 -1.32; O 2.65 -1.01 -0.30; In 1.46 -2.48 0.39; Zn 2.93 0.83 -0.91; O 1.86 1.06 -2.49; In -1.94 2.67 -0.21; O -2.62 -1.79 1.18; O -0.20 0.63 3.34; O 2.37 0.81 2.31; O 0.04 3.34 0.93", "imaginary_wavenumber_cm⁻¹": 120}, "end": {"metals_about_the_emptied_site": "In2Zn"}, "end_over_the_start_eV": {"r²SCAN": 0.08, "HSE06": 0.05, "DD-PBE0": 0.05, "HISS": 0.02, "HSE06, relaxed": 0.03}, "barrier_eV": {"r²SCAN": 1.16, "HSE06": 1.21, "DD-PBE0": 1.22, "HISS": 1.25, "HSE06, relaxed": 1.22}, "barrier's_range_across_methods": {"eV": 0.09, "percent_of_their_mean": 7}, "zero-point_change_eV": 0.0, "rates": {"100 °C": {"prefactor_THz": 2.6, "log10_of_the_rate_per_second": {"r²SCAN": -3.3, "HSE06": -4.0, "DD-PBE0": -4.0, "HISS": -4.5, "HSE06, relaxed": -4.0}, "range_in_decades": 1.2}, "250 °C": {"prefactor_THz": 2.7, "log10_of_the_rate_per_second": {"r²SCAN": 1.3, "HSE06": 0.7, "DD-PBE0": 0.7, "HISS": 0.4, "HSE06, relaxed": 0.7}, "range_in_decades": 0.9}, "400 °C": {"prefactor_THz": 2.8, "log10_of_the_rate_per_second": {"r²SCAN": 3.8, "HSE06": 3.4, "DD-PBE0": 3.3, "HISS": 3.1, "HSE06, relaxed": 3.3}, "range_in_decades": 0.7}}}]}, {"charge": "0", "start": {"vacant_O_site_in_the_perfect_film": {"its_metals_(and_how_many_O_each_has)": "Zn at 1.91 Å (4 O), Zn at 2.09 Å (4 O), In at 2.09 Å (5 O), In at 2.20 Å (5 O)", "Bader_charge_e": -1.27, "electron's_potential_energy_over_the_mean_at_O_eV": -0.2}, "trapped_electrons": {"of_the_highest_filled_level": "In with 4 O has 17% (and gains 0.58 e), Zn with 3 O has 17% (and gains 0.40 e)", "closest_of_those_metals": "In–Zn at 2.57 Å, against 3.01 in the perfect film"}}, "search": "14 relaxations at neighbouring places, 13 NEBs and 14 saddles", "ionising": "It can give electrons to the conduction band. In r²SCAN the lowest such way found has its top 0.41 eV over the start. That is only an upper bound, and has no rate, since the band lies well over its true edge at this k-point. That way is lower than any hop that was found at this charge, so in r²SCAN it would probably ionise first.", "hops": [{"hop": "the vacancy moves", "saddles_on_the_way": 1, "film's_change": {"furthest_move": "O by 3.11 Å", "move_over_0.5_Å": "1 O, 1 Zn and 1 In", "bonds_broken": "1 In–O and 3 Zn–O", "bonds_made": "1 In–O and 3 Zn–O"}, "saddle": {"its_unstable_mode_moves_most": "O", "moving_O's_metals": "Zn at 1.86 Å (4 O), In at 2.00 Å (3 O), In at 2.51 Å (6 O)", "atoms_within_3.5_Å_of_the_moving_O_xyz": "O 0.00 0.00 0.00; Zn -0.31 1.41 1.18; In 1.38 -1.43 0.16; In -0.63 1.16 -2.13; O -1.34 2.15 -0.36; O -1.79 -0.51 -1.77; Zn -2.62 0.42 -0.27; O 1.50 1.82 1.99; Zn 2.29 1.91 -0.98; O -0.31 -2.76 1.98", "imaginary_wavenumber_cm⁻¹": 149}, "end": {"trapped_electrons": {"of_the_highest_filled_level": "In with 3 O has 18% (and gains 0.69 e), Zn with 3 O has 16% (and gains 0.45 e), Zn with 3 O has 4% (and gains 0.14 e)", "closest_of_those_metals": "In–Zn at 2.61 Å, against 3.35 in the perfect film"}, "metals_about_the_emptied_site": "InZn2"}, "end_over_the_start_eV": {"r²SCAN": 0.62, "HSE06": 0.6, "DD-PBE0": 0.58, "HISS": 0.49, "HSE06, relaxed": 0.6}, "barrier_eV": {"r²SCAN": 2.25, "HSE06": 2.22, "DD-PBE0": 2.22, "HISS": 2.17, "HSE06, relaxed": 2.21}, "barrier's_range_across_methods": {"eV": 0.07, "percent_of_their_mean": 3}, "zero-point_change_eV": 0.04, "rates": {"100 °C": {"prefactor_THz": 0.65, "log10_of_the_rate_per_second": {"HSE06": -18.1, "DD-PBE0": -18.1, "HISS": -17.5, "HSE06, relaxed": -18.1}, "range_in_decades": 0.6}, "250 °C": {"prefactor_THz": 0.81, "log10_of_the_rate_per_second": {"HSE06": -9.4, "DD-PBE0": -9.4, "HISS": -9.0, "HSE06, relaxed": -9.4}, "range_in_decades": 0.4}, "400 °C": {"prefactor_THz": 0.89, "log10_of_the_rate_per_second": {"HSE06": -4.6, "DD-PBE0": -4.6, "HISS": -4.3, "HSE06, relaxed": -4.6}, "range_in_decades": 0.3}}, "notes": ["At the saddle, in r²SCAN, the highest filled level lies over the conduction edge or within 0.3 eV of it, so in a larger cell the band may take its electrons."]}], "notes": ["At the start, in r²SCAN, the highest filled level lies over the conduction edge or within 0.3 eV of it, so in a larger cell the band may take its electrons."]}], "note_on_the_runs": "A run of rough relaxations has up to four, with the time of all and the steps of the longest.", "run_times": ["rough r²SCAN relaxations of a search, in our DFT code, 8 runs (167 atoms): 122 to 447 s each on 8 vCPUs (AMD EPYC).", "rough r²SCAN bands, with their saddles and descents, in our DFT code, 31 runs (167 atoms): 186 to 1,473 s each on 8 vCPUs (AMD EPYC).", "r²SCAN saddle search and single point, in our DFT code, 5 runs (167 atoms): 277 to 367 s each on 8 vCPUs (AMD EPYC).", "single points in HSE06, DD-PBE0, HISS, with the search for lower states, in our DFT code, 8 runs (167 atoms): 37 to 109 s each on one H200.", "HSE06 saddle search and single point, in our DFT code, 4 runs (167 atoms): 28 to 33 s each on one H200.", "r²SCAN relaxation and single point, in our DFT code, 4 runs (167 atoms): 214 to 354 s each on 8 vCPUs (AMD EPYC).", "HSE06 relaxation and single point, in our DFT code, 4 runs (167 atoms): 20 to 31 s each on one H200.", "the whole cell's rough r²SCAN force constants, by finite differences, in our DFT code, 6 runs (167 atoms): 166 to 196 s each on one H200.", "the whole cell's rough r²SCAN force constants, by finite differences, in our DFT code, 2 runs (167 atoms): 181 to 205 s each on one H100.", "single points in r²SCAN, HSE06, DD-PBE0, HISS, with the search for lower states, in our DFT code, 4 runs (167 atoms): 41 to 47 s each on one H100."]}